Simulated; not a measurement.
{"series": "Pairs of Hf on a site of Al with a defect on a site of Al in α-Al2O3, at the charge +2", "what_changes": "the partner", "about": "These values are gathered from the members' own records, and the series may have further members that aren't given here. A pair of members is compared in the methods that have both. The methods disagree on it if two put it in opposite orders, each by more than any stated margin, and it's otherwise too close to tell if one is within that margin. Signs are counted likewise. A percentage is null where the mean size is within the margin. Agreement between methods doesn't show that they're right.", "quantities": [{"quantity": "the relaxation volume with the Fermi level tied to the conduction band's edge, in Å³", "methods_and_checks": ["Plane-wave PAW DFT, from supercells' stresses, with each method on its own lattice. Against measurements, and as a share of their mean size, HSE06 missed the volumes of 12 dopants in Si, Ge, GaAs and diamond by 20% on average, the pressure shifts of 16 levels in Si, Ge, GaAs and InP by 19%, and the traceless dipoles of 6 defects in Si and diamond by 26%, with every clear sign right. Most of those levels' shifts are largely the band's own. No other host was checked, and so no oxide or nitride."], "members": [{"member": "C on a site of Al", "HSE06": 29.7, "DD-r²SCAN": 28.9, "r²SCAN": 29.1}, {"member": "Si on a site of Al", "note": "In the search this pair lay above its separated parts at every Fermi level, so it isn't bound, and would last only while they can't move.", "HSE06": 25.1, "DD-r²SCAN": 24.6, "r²SCAN": 24.7}], "agreement": {"margin": 0.7, "all methods": {"on_each_member's_sign": {"agree": 2, "disagree": 0}, "on_each_pair's_order": {"agree": 1, "disagree": 0}}, "DD-r²SCAN against HSE06": {"on_each_member's_sign": {"agree": 2, "disagree": 0}, "on_each_pair's_order": {"agree": 1, "disagree": 0}, "mean_difference": -0.65, "mean_absolute_difference_as_percent_of_the_mean_size": 2.4, "mean_absolute_difference_in_changes_between_members_as_percent_of_their_mean_size": 6.5}, "r²SCAN against HSE06": {"on_each_member's_sign": {"agree": 2, "disagree": 0}, "on_each_pair's_order": {"agree": 1, "disagree": 0}, "mean_difference": -0.5, "mean_absolute_difference_as_percent_of_the_mean_size": 1.8, "mean_absolute_difference_in_changes_between_members_as_percent_of_their_mean_size": 4.3}}}]}